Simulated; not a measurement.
{"material": "amorphous Si₈₇Sr₁₃ oxynitride with 22% N", "family": "silicate, aluminate and oxynitride glasses", "design": {"Al": 0, "Mg": 0, "Sr": 13, "La": 0, "Y": 0, "Sc": 0, "Ta": 0, "Ti": 0, "nitrogen": 22}, "nominal_atomic_percent": {"Si": 32.41, "Sr": 4.84, "O": 48.95, "N": 13.8}, "method": "One small cell of this glass, which a learned potential quenched from the melt. r²SCAN in the DFT code relaxed the atoms without spin, in a cell whose volume the potential had set, and HSE06 was run on the result. A gap lies between a cell's highest filled and lowest empty levels at Γ, so tail and defect states count. The formation energy is from the elements' crystals and O₂ and N₂ molecules, with no correction. The quench is many orders of magnitude faster than any real melt's, and the glass has no hydrogen or pores, so a deposited film may be denser or lighter. This composition may crystallise, unmix or lose nitrogen when it is really melted.", "check_against_measurements": "None of these values has been checked against measurements.", "atoms_in_the_cell": {"N": 10, "O": 39, "Si": 25, "Sr": 4}, "shows_crystalline_order": false, "formation_energy_ev_per_atom": -2.523, "r2scan_gap_ev": 3.464, "hse06_gap_ev": 4.352, "relaxation": {"converged": true, "steps": 8, "energy_change_ev": -0.152, "largest_force_left_ev_per_angstrom": 0.05}, "structure_from_the_learned_potential": {"cubic_cell_side_angstrom": 10.286, "positions_angstrom": {"N": [[9.121, 0.517, 2.541], [10.087, 7.701, 6.323], [2.584, 2.58, 9.069], [1.518, 7.627, 3.948], [8.317, 10.095, 10.167], [5.053, 5.95, 5.98], [7.749, 2.072, 8.426], [3.039, 4.158, 6.646], [3.804, 0.444, 0.308], [1.833, 1.853, 6.268]], "O": [[5.022, 8.504, 6.488], [1.002, 9.248, 1.728], [4.999, 4.325, 2.872], [5.33, 8.3, 1.406], [0.047, 1.618, 8.377], [5.452, 0.569, 5.712], [7.164, 4.388, 9.821], [3.485, 9.372, 2.626], [5.929, 7.819, 4.054], [2.436, 6.985, 6.455], [3.376, 2.952, 1.442], [4.775, 1.746, 3.427], [1.26, 1.436, 1.047], [7.513, 3.781, 2.07], [6.311, 10.076, 8.182], [9.256, 2.933, 0.221], [7.346, 1.582, 4.288], [7.418, 7.458, 6.271], [7.051, 4.947, 4.475], [9.66, 4.158, 8.196], [1.386, 0.839, 3.601], [3.707, 5.42, 8.473], [9.797, 1.083, 5.218], [1.785, 0.062, 8.757], [5.493, 3.132, 5.456], [8.682, 9.633, 7.579], [2.773, 3.397, 4.0], [5.133, 3.235, 8.505], [2.404, 6.996, 1.604], [3.923, 0.239, 7.799], [8.249, 9.429, 4.91], [6.201, 0.277, 1.793], [6.999, 4.394, 7.122], [7.78, 8.561, 2.16], [0.708, 4.258, 5.073], [6.511, 6.191, 2.113], [1.616, 9.569, 5.81], [3.443, 8.285, 9.35], [9.344, 5.436, 1.151]], "Si": [[2.734, 1.844, 0.415], [5.88, 7.448, 5.652], [3.957, 3.069, 2.964], [3.588, 3.728, 8.236], [7.765, 0.309, 8.666], [8.394, 4.24, 0.716], [1.616, 1.562, 8.001], [1.105, 0.698, 5.214], [7.823, 10.095, 1.474], [9.324, 2.77, 8.866], [8.683, 8.598, 6.262], [5.808, 1.735, 4.7], [6.57, 4.766, 2.899], [6.071, 4.588, 5.779], [6.443, 7.763, 2.513], [2.01, 3.434, 5.502], [5.208, 9.997, 7.032], [0.568, 0.485, 2.213], [3.491, 5.819, 6.802], [4.68, 9.855, 1.559], [6.75, 3.472, 8.504], [2.165, 8.296, 2.554], [1.315, 7.938, 5.575], [3.324, 9.83, 9.157], [8.627, 0.576, 4.212]], "Sr": [[4.253, 6.425, 0.302], [0.885, 5.429, 2.785], [0.056, 8.784, 9.445], [9.256, 5.333, 6.301]]}}, "structure_relaxed_by_dft": {"cubic_cell_side_angstrom": 10.286, "positions_angstrom": {"N": [[9.126, 0.506, 2.551], [10.075, 7.665, 6.31], [2.572, 2.588, 9.079], [1.553, 7.685, 3.971], [8.325, 10.056, 10.163], [5.041, 5.96, 5.981], [7.752, 2.049, 8.44], [3.033, 4.167, 6.642], [3.801, 0.419, 0.288], [1.795, 1.876, 6.28]], "O": [[4.99, 8.506, 6.477], [1.029, 9.255, 1.718], [5.005, 4.301, 2.872], [5.327, 8.313, 1.397], [0.037, 1.621, 8.402], [5.497, 0.577, 5.744], [7.151, 4.376, 9.786], [3.517, 9.414, 2.628], [5.94, 7.827, 4.056], [2.429, 6.988, 6.497], [3.411, 2.911, 1.448], [4.79, 1.714, 3.439], [1.28, 1.46, 1.086], [7.527, 3.827, 2.057], [6.317, 10.027, 8.213], [9.238, 2.965, 0.222], [7.358, 1.607, 4.288], [7.401, 7.476, 6.283], [7.033, 4.957, 4.472], [9.635, 4.161, 8.203], [1.384, 0.798, 3.623], [3.737, 5.399, 8.483], [9.79, 1.109, 5.226], [1.78, 0.064, 8.767], [5.456, 3.142, 5.421], [8.702, 9.621, 7.578], [2.802, 3.365, 4.007], [5.123, 3.18, 8.484], [2.433, 7.035, 1.611], [3.921, 0.231, 7.786], [8.244, 9.446, 4.919], [6.219, 0.283, 1.755], [6.971, 4.368, 7.103], [7.785, 8.554, 2.166], [0.734, 4.288, 5.043], [6.499, 6.205, 2.121], [1.565, 9.587, 5.878], [3.409, 8.272, 9.31], [9.298, 5.508, 1.066]], "Si": [[2.749, 1.813, 0.418], [5.879, 7.462, 5.65], [3.978, 3.039, 2.97], [3.595, 3.711, 8.222], [7.784, 0.285, 8.66], [8.382, 4.277, 0.685], [1.596, 1.562, 8.012], [1.089, 0.699, 5.238], [7.847, 10.082, 1.469], [9.313, 2.779, 8.877], [8.686, 8.591, 6.259], [5.814, 1.726, 4.71], [6.557, 4.779, 2.889], [6.052, 4.588, 5.773], [6.43, 7.777, 2.507], [2.013, 3.438, 5.489], [5.223, 9.99, 7.048], [0.579, 0.473, 2.221], [3.489, 5.829, 6.824], [4.695, 9.87, 1.556], [6.741, 3.436, 8.489], [2.202, 8.327, 2.574], [1.312, 7.953, 5.595], [3.318, 9.82, 9.138], [8.634, 0.585, 4.222]], "Sr": [[4.255, 6.467, 0.284], [0.832, 5.517, 2.752], [0.075, 8.653, 9.453], [9.256, 5.285, 6.283]]}}, "run_times": ["a learned potential's quench at 7 K/ps in LAMMPS, 4 melts to a run, 4 runs (395 to 405 atoms): 3,118 to 4,052 s each on 4 vCPUs (AMD EPYC, Intel Xeon).", "a learned potential's quench of 6 small cells in LAMMPS (83 atoms): 206 s on 4 vCPUs (AMD EPYC).", "r²SCAN relaxation, 6 runs (78 to 83 atoms): 24 to 62 s each on 16 vCPUs (AMD EPYC, Intel Xeon).", "r²SCAN single point, 6 runs (78 to 83 atoms): 6 to 9 s each on 16 vCPUs (AMD EPYC, Intel Xeon).", "HSE06 single point, 6 runs (78 to 83 atoms): 11 to 18 s each on 16 vCPUs (AMD EPYC)."]}